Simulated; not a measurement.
{"material": "Pmn2₁ Cu₂CdGeS₄(110) on I-42d AgAlSe₂(103)", "family": "junctions of semiconductors and insulators", "design": {"substrate": "AgAlSe2", "film": "Cu2CdGeS4", "fit": 1}, "method": "One abrupt interface between two stoichiometric slabs in vacuum, at 0 K, with the film strained to the substrate. Indices are on the axes of each space group's standard setting. Each crystal was relaxed beforehand in r²SCAN+rVV10 in VASP. The learned potential PET-MAD ranked its faces and endings, and with D3 chose the arrangement, and but for magnetic metals and some other magnets set the film's thinning and inner displacements and each slab's far face, which DFT holds as they are. r²SCAN+rVV10 in our DFT code (PAW, 480 eV, dipole correction) relaxed up to 6 Å on each side of the interface, and the same atoms of each slab alone, for up to three pairs of endings. The values are those of the pair with the highest work of separation less the cost of its two cuts, which is the potential's less what the bare slabs gain in DFT. Band edges are those of the unstrained bulk crystals in HSE06, plus any spin–orbit shift from r²SCAN in VASP, lined up by the atoms' potentials in each slab's middle, and followed to the interface along any field there.", "check_against_measurements": {"summary": "The valence offsets were compared with published measurements on 103 pairs, whatever face was measured, and the conduction offsets on 40, many of them derived from measured gaps. They were 0.91 and 0.93 eV off (root mean square). Half of the valence offsets were within 0.38 eV, but 19 missed by over 1 eV, and the worst by 3.9 eV. Sorted afterwards, those with a face that is said to be made neutral by a partly filled plane, or with a warning of a field, did no better than predicting no change, and those with a gap of over 6 eV were about 1.2 eV off. The work and the dipole are unchecked. About a fifth of the library was added after this comparison: most of its magnets, ordered alloys and semimetals, every crystal of over 24 atoms, and those with Pr, Nd or a noble gas.", "properties": {"valence offset": {"bar": "missed, with a mean error in a change of 0.92 eV, against a bar of 0.35 and 1.76 for predicting no change", "least_change_taken_as_resolved": "0.95 eV"}, "conduction offset": {"bar": "missed, with a mean error in a change of 0.70 eV, against a bar of 0.35 and 1.42 for predicting no change", "least_change_taken_as_resolved": "0.95 eV"}}}, "known_limit": "Our DFT code often warns that a k-mesh, which is shifted off Γ, lacks the crystal's symmetry. For 107 bulk crystals with that warning, the HSE06 gaps were within 0.1 eV of VASP's. Its effect on the slabs is untested.", "warnings": ["Nothing tests how far the two crystals would react in time, or whether this interface could be grown. Other faces, endings or oxygen contents can give very different values."], "substrate": {"formula": "AgAlSe2", "space_group": "I-42d", "lattice_lengths_A": [5.976, 5.976, 10.875], "face": "(103)", "cells_in_the_ending": 1, "outer_planes_before_relaxing": "Se, Al at 0.5 Å, Se at 0.9 Å, Al at 1.3 Å", "on_the_relaxed_bare_face": "each element's outermost atom lies at a depth of 0.0 Å for Se, 1.4 Å for Al and 2.2 Å for Ag", "hse06_gap_eV": 2.31, "r2scan_rvv10_gap_without_spin_orbit_coupling_eV": 1.78, "spin_orbit_coupling_included": true, "bare_ionisation_energy_eV": 6.94, "bare_electron_affinity_eV": 4.63}, "film": {"formula": "Cu2CdGeS4", "space_group": "Pmn2_1", "lattice_lengths_A": [7.665, 6.509, 6.278], "face": "(110)", "cells_in_the_ending": 1, "outer_planes_before_relaxing": "CdS, CuS at 0.4 Å, CuS at 1.3 Å, GeS at 1.7 Å", "on_the_relaxed_bare_face": "each element's outermost atom lies at a depth of 0.0 Å for S, 0.7 Å for Cd, 1.0 Å for Cu and 1.6 Å for Ge", "note": "The lattice lengths are the unstrained crystal's, and the bare levels the strained film's.", "hse06_gap_eV": 1.7, "r2scan_rvv10_gap_without_spin_orbit_coupling_eV": 0.82, "spin_orbit_coupling_included": true, "bare_ionisation_energy_eV": 5.63, "bare_electron_affinity_eV": 3.93}, "fit": "2 cells of Cu₂CdGeS₄(110) on 2 of AgAlSe₂(103), with [001] along [010], in 125.3 Å² and 256 atoms; the film is strained by +4.3% and −4.8% in the plane and −0.2% along its normal", "values": {"valence_offset_eV": 0.72, "conduction_offset_eV": 0.1, "work_of_separation_J_per_m2": 0.38, "shortest_distance_across_A": 2.36, "interface_dipole_eV": -0.59, "alignment": "between types I and II, as the two conduction edges are nearly level"}, "standard_errors": {"valence_offset_eV": 0.04, "conduction_offset_eV": 0.04, "interface_dipole_eV": 0.17}, "definitions": {"valence_offset_eV": "The film's valence edge less the substrate's.", "conduction_offset_eV": "The film's conduction edge less the substrate's.", "work_of_separation_J_per_m2": "The energy to part the interface into two relaxed slabs, with the film still strained.", "shortest_distance_across_A": "The shortest distance between an atom of the substrate and one of the film.", "interface_dipole_eV": "How far joining raises the film's levels against the substrate's, from where a common vacuum level puts them.", "standard_errors": "Rough allowances for tied endings, a field in a slab, charge in r²SCAN's bands or a semimetal's gap on the k-mesh. They aren't statistical, and leave out the method's own error."}, "search": ["the learned potential PET-MAD, with D3's dispersion, relaxed 64 placings of 2 pairs of endings, and has a work of separation of 0.40 J/m² for this one", "AgAlSe₂ ends, before relaxing and in one cell of its face, in Se, Al at 0.5 Å, Se at 0.9 Å, Al at 1.3 Å", "Cu₂CdGeS₄ ends, before relaxing and in one cell of its face, in CdS, CuS at 0.4 Å, CuS at 1.3 Å, GeS at 1.7 Å"], "other_endings": ["in the same DFT with AgAlSe₂ ending in Ag, Se at 0.4 Å, AgSe at 0.9 Å, Al at 1.5 Å, which ranks 0.00 J/m² behind: valence offset +0.64 eV, conduction offset +0.02 eV, dipole −0.25 eV and work of separation 0.38 J/m², with a bare ionisation energy of 6.51 eV for AgAlSe₂ and S–Al nearest across (its joined cell's furthest atom, of Ag, moved 0.99 Å)", "another pair of endings ties with the first, in this ranking or in the potential's alone, so its values could have come first"], "bonding": "shortest distance across 2.36 Å (S–Al, the film's atom first); contacts within 1.17 times their covalent radii and 0.7 Å of both atoms' shortest: S–Al 1.6 per nm² at 2.36–2.42 Å, Cu–Se 0.8 per nm² at 2.42 Å, Cd–Se 0.8 per nm² at 2.81 Å", "structure": {"cell_A": [[5.976, 0.0, 0.0], [0.0, 20.969, 0.0], [0.0, 0.0, 56.0]], "symbols": "Ag Se Ag Se Al Se Al Se Ag Se Ag Se Al Se Al Se Ag Se Ag Se Al Se Al Se Ag Se Ag Se Al Se Al Se Ag Se Ag Se Al Se Al Se Ag Se Ag Se Al Se Al Se Ag Se Ag Se Al Se Al Se Ag Se Ag Se Al Se Al Se Ag Se Ag Se Al Se Al Se Ag Se Ag Se Al Se Al Se Ag Se Ag Se Al Se Al Se Ag Se Ag Se Al Se Al Se Cd S S Cu Cu S Ge S S Ge S Cu Cu S S Cd Cd S S Cu Cu S Ge S S Ge S Cu Cu S S Cd Cd S S Cu Cu S Ge S S Ge S Cu Cu S S Cd Cd S S Cu Cu S Ge S S Ge S Cu Cu S S Cd Cd S S Cu Cu S Ge S S Ge S Cu Cu S S Cd Cd S S Cu Cu S Ge S S Ge S Cu Cu S S Cd Cd S S Cu Cu S Ge S S Ge S Cu Cu S S Cd Cd S S Cu Cu S Ge S S Ge S Cu Cu S S Cd Cd S S Cu Cu S Ge S S Ge S Cu Cu S S Cd Cd S S Cu Cu S Ge S S Ge S Cu Cu S S Cd", "substrate_atoms": 96, "positions_from_the_learned_potential_A": [[2.79, 9.4, 7.34], [0.95, 7.96, 6.55], [2.4, 6.09, 7.66], [1.47, 3.71, 7.01], [2.51, 2.25, 8.37], [4.76, 10.49, 8.42], [0.07, 8.4, 8.66], [4.52, 6.59, 9.21], [0.3, 4.45, 9.23], [4.3, 2.59, 9.88], [5.9, 0.48, 10.29], [1.47, 8.78, 10.59], [3.03, 7.01, 11.03], [1.68, 5.05, 11.43], [2.99, 3.09, 11.83], [1.49, 1.29, 12.33], [5.98, 9.61, 12.6], [4.26, 7.62, 12.99], [0.0, 5.64, 13.38], [4.48, 3.47, 13.65], [0.0, 1.68, 14.15], [1.71, 10.18, 14.54], [2.99, 8.2, 14.93], [1.49, 6.4, 15.43], [2.99, 4.23, 15.7], [1.28, 2.25, 16.09], [2.99, 0.27, 16.48], [4.48, 8.58, 16.75], [0.0, 6.78, 17.25], [4.7, 4.8, 17.64], [0.0, 2.82, 18.03], [4.48, 1.02, 18.53], [2.99, 9.34, 18.8], [1.33, 7.34, 19.16], [3.03, 5.37, 19.74], [1.52, 3.19, 19.86], [3.0, 1.36, 20.31], [4.67, 9.9, 20.79], [0.07, 7.99, 21.1], [4.81, 5.96, 21.59], [0.16, 3.67, 22.12], [4.3, 1.82, 22.23], [0.22, 20.92, 22.75], [1.62, 8.16, 22.89], [2.68, 6.11, 22.51], [1.9, 4.41, 23.94], [2.47, 2.11, 23.69], [1.45, 0.54, 24.9], [5.77, 19.89, 7.34], [3.94, 18.45, 6.55], [5.39, 16.57, 7.66], [4.45, 14.19, 7.01], [5.5, 12.74, 8.37], [1.77, 0.01, 8.42], [3.05, 18.89, 8.66], [1.53, 17.07, 9.21], [3.29, 14.94, 9.23], [1.31, 13.07, 9.88], [2.91, 10.97, 10.29], [4.46, 19.27, 10.59], [0.04, 17.49, 11.03], [4.67, 15.53, 11.43], [0.0, 13.57, 11.83], [4.48, 11.77, 12.33], [2.99, 20.09, 12.6], [1.28, 18.11, 12.99], [2.99, 16.12, 13.38], [1.49, 13.96, 13.65], [2.99, 12.16, 14.15], [4.7, 20.66, 14.54], [0.0, 18.68, 14.93], [4.48, 16.88, 15.43], [5.98, 14.71, 15.7], [4.26, 12.73, 16.09], [0.0, 10.75, 16.48], [1.49, 19.07, 16.75], [2.99, 17.27, 17.25], [1.71, 15.29, 17.64], [2.99, 13.3, 18.03], [1.49, 11.51, 18.53], [5.98, 19.82, 18.8], [4.32, 17.81, 19.17], [0.04, 15.83, 19.62], [4.48, 13.69, 19.86], [5.98, 11.9, 20.42], [1.73, 20.35, 20.67], [3.08, 18.42, 21.11], [1.6, 16.61, 21.62], [2.84, 14.23, 21.84], [1.1, 12.43, 22.49], [3.03, 10.51, 22.8], [4.49, 18.86, 22.97], [0.01, 17.05, 23.31], [4.56, 15.22, 23.65], [5.67, 13.2, 24.37], [3.97, 11.79, 24.87], [5.8, 0.9, 48.79], [3.44, 1.31, 49.45], [0.84, 19.64, 49.04], [2.92, 20.34, 48.47], [5.69, 4.91, 47.64], [3.65, 4.82, 48.39], [3.01, 2.8, 47.83], [0.77, 2.92, 47.69], [3.85, 18.83, 47.16], [0.08, 18.99, 47.06], [0.92, 6.47, 46.7], [3.2, 6.17, 46.63], [0.05, 1.73, 45.88], [3.76, 2.04, 45.83], [0.59, 20.52, 45.45], [3.13, 20.57, 45.41], [0.11, 5.51, 44.47], [3.57, 5.55, 44.46], [0.78, 3.1, 44.14], [3.03, 3.34, 44.1], [0.05, 19.73, 43.37], [3.79, 19.62, 43.13], [3.04, 7.04, 42.85], [0.83, 7.19, 42.74], [3.81, 2.28, 42.24], [0.05, 2.43, 42.14], [0.8, 0.33, 41.86], [3.04, 0.21, 41.62], [0.05, 6.12, 40.89], [3.78, 6.37, 40.85], [0.57, 3.91, 40.52], [3.09, 3.94, 40.47], [0.1, 20.41, 39.56], [3.55, 20.44, 39.51], [0.78, 7.49, 39.19], [3.03, 7.73, 39.15], [0.05, 3.16, 38.42], [3.79, 3.04, 38.18], [3.04, 0.95, 37.9], [0.83, 1.1, 37.79], [3.81, 6.67, 37.29], [0.05, 6.82, 37.19], [0.8, 4.73, 36.91], [3.04, 4.61, 36.67], [0.05, 0.03, 35.94], [3.78, 0.28, 35.9], [0.57, 18.78, 35.57], [3.09, 18.82, 35.52], [0.1, 3.84, 34.61], [3.55, 3.86, 34.56], [0.78, 1.4, 34.24], [3.03, 1.64, 34.19], [0.05, 7.55, 33.47], [3.79, 7.44, 33.23], [3.04, 5.34, 32.94], [0.83, 5.49, 32.84], [3.81, 0.58, 32.34], [0.05, 0.73, 32.24], [0.8, 19.6, 31.96], [3.04, 19.48, 31.72], [0.05, 4.42, 30.99], [3.78, 4.67, 30.95], [0.6, 2.23, 30.65], [3.13, 2.24, 30.56], [0.2, 18.55, 29.7], [3.64, 18.6, 29.7], [0.69, 5.84, 29.35], [2.95, 6.05, 29.26], [0.29, 1.55, 28.48], [3.97, 1.19, 28.37], [3.18, 20.08, 28.07], [0.97, 20.33, 28.1], [3.63, 4.72, 27.53], [5.85, 5.01, 27.42], [0.57, 3.02, 26.8], [2.61, 2.68, 27.51], [0.14, 19.19, 26.41], [3.95, 19.47, 26.1], [0.2, 6.52, 25.81], [2.6, 6.69, 26.42], [5.8, 11.39, 48.79], [3.44, 11.79, 49.45], [0.84, 9.16, 49.04], [2.92, 9.85, 48.47], [5.69, 15.39, 47.64], [3.65, 15.31, 48.39], [3.01, 13.29, 47.83], [0.77, 13.41, 47.69], [3.85, 8.34, 47.16], [0.08, 8.51, 47.06], [0.92, 16.95, 46.7], [3.2, 16.65, 46.63], [0.05, 12.22, 45.88], [3.76, 12.53, 45.83], [0.59, 10.03, 45.45], [3.13, 10.09, 45.41], [0.11, 16.0, 44.47], [3.57, 16.03, 44.46], [0.78, 13.58, 44.14], [3.03, 13.83, 44.1], [0.05, 9.25, 43.37], [3.79, 9.14, 43.13], [3.04, 17.53, 42.85], [0.83, 17.68, 42.74], [3.81, 12.76, 42.24], [0.05, 12.91, 42.14], [0.8, 10.82, 41.86], [3.04, 10.7, 41.62], [0.05, 16.6, 40.89], [3.78, 16.86, 40.85], [0.57, 14.39, 40.52], [3.09, 14.43, 40.47], [0.1, 9.93, 39.56], [3.55, 9.95, 39.51], [0.78, 17.98, 39.19], [3.03, 18.22, 39.15], [0.05, 13.64, 38.42], [3.79, 13.53, 38.18], [3.04, 11.44, 37.9], [0.83, 11.58, 37.79], [3.81, 17.16, 37.29], [0.05, 17.3, 37.19], [0.8, 15.21, 36.91], [3.04, 15.09, 36.67], [0.05, 10.51, 35.94], [3.78, 10.76, 35.9], [0.57, 8.3, 35.57], [3.09, 8.33, 35.52], [0.1, 14.32, 34.61], [3.55, 14.34, 34.56], [0.78, 11.88, 34.24], [3.03, 12.13, 34.19], [0.05, 18.04, 33.47], [3.79, 17.92, 33.23], [3.04, 15.83, 32.94], [0.83, 15.98, 32.84], [3.81, 11.06, 32.34], [0.05, 11.21, 32.24], [0.8, 9.12, 31.96], [3.04, 9.0, 31.72], [0.05, 14.9, 30.99], [3.78, 15.16, 30.95], [0.53, 12.68, 30.55], [3.06, 12.74, 30.61], [0.03, 8.28, 29.68], [3.47, 8.27, 29.62], [0.86, 16.12, 29.12], [3.11, 16.44, 29.16], [0.03, 12.16, 28.19], [3.74, 11.87, 28.34], [2.97, 9.79, 27.99], [0.75, 10.01, 27.9], [3.86, 15.39, 27.28], [0.1, 15.57, 27.09], [0.86, 13.54, 26.47], [3.14, 13.29, 26.58], [5.73, 8.49, 26.69], [3.61, 8.9, 26.08], [0.84, 17.24, 25.53], [3.4, 17.09, 25.4]], "relaxed_positions_A": [[2.79, 9.4, 7.34], [0.95, 7.96, 6.55], [2.4, 6.09, 7.66], [1.47, 3.71, 7.01], [2.51, 2.25, 8.37], [4.76, 10.49, 8.42], [0.07, 8.4, 8.66], [4.52, 6.59, 9.21], [0.3, 4.45, 9.23], [4.3, 2.59, 9.88], [5.9, 0.48, 10.29], [1.47, 8.78, 10.59], [3.03, 7.01, 11.03], [1.68, 5.05, 11.43], [2.99, 3.09, 11.83], [1.49, 1.29, 12.33], [5.98, 9.61, 12.6], [4.26, 7.62, 12.99], [0.0, 5.64, 13.38], [4.48, 3.47, 13.65], [0.0, 1.68, 14.15], [1.71, 10.18, 14.54], [2.99, 8.2, 14.93], [1.49, 6.4, 15.43], [2.99, 4.23, 15.7], [1.28, 2.25, 16.09], [2.99, 0.27, 16.48], [4.48, 8.58, 16.75], [0.0, 6.78, 17.25], [4.7, 4.8, 17.64], [0.0, 2.82, 18.03], [4.48, 1.02, 18.53], [2.99, 9.34, 18.8], [1.33, 7.34, 19.17], [3.06, 5.38, 19.73], [1.52, 3.21, 19.85], [3.0, 1.38, 20.32], [4.67, 9.91, 20.77], [0.08, 8.01, 21.1], [4.8, 5.99, 21.6], [0.17, 3.72, 22.12], [4.33, 1.84, 22.23], [0.25, 20.89, 22.74], [1.62, 8.19, 22.9], [2.68, 6.14, 22.54], [1.92, 4.42, 23.95], [2.51, 2.13, 23.69], [1.45, 0.56, 24.87], [5.77, 19.89, 7.34], [3.94, 18.45, 6.55], [5.39, 16.57, 7.66], [4.45, 14.19, 7.01], [5.5, 12.74, 8.37], [1.77, 0.01, 8.42], [3.05, 18.89, 8.66], [1.53, 17.07, 9.21], [3.29, 14.94, 9.23], [1.31, 13.07, 9.88], [2.91, 10.97, 10.29], [4.46, 19.27, 10.59], [0.04, 17.49, 11.03], [4.67, 15.53, 11.43], [0.0, 13.57, 11.83], [4.48, 11.77, 12.33], [2.99, 20.09, 12.6], [1.28, 18.11, 12.99], [2.99, 16.12, 13.38], [1.49, 13.96, 13.65], [2.99, 12.16, 14.15], [4.7, 20.66, 14.54], [0.0, 18.68, 14.93], [4.48, 16.88, 15.43], [5.98, 14.71, 15.7], [4.26, 12.73, 16.09], [0.0, 10.75, 16.48], [1.49, 19.07, 16.75], [2.99, 17.27, 17.25], [1.71, 15.29, 17.64], [2.99, 13.3, 18.03], [1.49, 11.51, 18.53], [5.98, 19.82, 18.8], [4.32, 17.81, 19.16], [0.06, 15.84, 19.64], [4.49, 13.69, 19.85], [5.98, 11.91, 20.42], [1.75, 20.36, 20.65], [3.09, 18.43, 21.11], [1.6, 16.62, 21.63], [2.84, 14.22, 21.83], [1.1, 12.43, 22.49], [3.07, 10.53, 22.83], [4.5, 18.87, 22.97], [-0.0, 17.05, 23.31], [4.54, 15.22, 23.65], [5.68, 13.2, 24.37], [3.99, 11.79, 24.89], [5.77, 0.88, 48.8], [3.42, 1.29, 49.46], [0.81, 19.63, 49.06], [2.89, 20.32, 48.49], [5.67, 4.89, 47.66], [3.63, 4.81, 48.41], [2.98, 2.78, 47.84], [0.75, 2.9, 47.71], [3.82, 18.81, 47.17], [0.06, 18.98, 47.07], [0.89, 6.45, 46.72], [3.18, 6.15, 46.65], [0.02, 1.71, 45.89], [3.74, 2.03, 45.85], [0.56, 20.5, 45.47], [3.1, 20.55, 45.43], [0.09, 5.5, 44.49], [3.54, 5.53, 44.47], [0.76, 3.08, 44.16], [3.01, 3.32, 44.11], [0.03, 19.72, 43.38], [3.77, 19.6, 43.15], [3.02, 7.02, 42.86], [0.8, 7.17, 42.76], [3.79, 2.26, 42.26], [0.02, 2.41, 42.16], [0.78, 0.32, 41.87], [3.02, 0.2, 41.64], [0.02, 6.1, 40.91], [3.75, 6.36, 40.86], [0.55, 3.89, 40.54], [3.07, 3.92, 40.49], [0.08, 20.39, 39.58], [3.53, 20.42, 39.53], [0.76, 7.48, 39.21], [3.01, 7.72, 39.16], [0.03, 3.14, 38.43], [3.77, 3.03, 38.2], [3.02, 0.93, 37.91], [0.8, 1.08, 37.81], [3.79, 6.66, 37.31], [0.02, 6.8, 37.21], [0.78, 4.71, 36.92], [3.02, 4.59, 36.69], [0.02, 0.01, 35.96], [3.75, 0.26, 35.91], [0.55, 18.77, 35.59], [3.07, 18.8, 35.53], [0.08, 3.82, 34.63], [3.53, 3.84, 34.58], [0.76, 1.38, 34.26], [3.01, 1.63, 34.21], [0.03, 7.53, 33.48], [3.77, 7.42, 33.24], [3.02, 5.33, 32.96], [0.8, 5.48, 32.85], [3.79, 0.56, 32.36], [0.02, 0.71, 32.26], [0.78, 19.59, 31.97], [3.02, 19.47, 31.74], [0.02, 4.4, 31.0], [3.75, 4.66, 30.96], [0.58, 2.21, 30.66], [3.11, 2.22, 30.56], [0.17, 18.55, 29.71], [3.61, 18.59, 29.71], [0.68, 5.83, 29.37], [2.94, 6.04, 29.29], [0.27, 1.54, 28.49], [3.95, 1.18, 28.37], [3.16, 20.07, 28.08], [0.95, 20.33, 28.1], [3.63, 4.73, 27.54], [5.84, 5.02, 27.44], [0.57, 3.03, 26.82], [2.61, 2.71, 27.54], [0.11, 19.15, 26.46], [3.92, 19.44, 26.11], [0.19, 6.53, 25.82], [2.59, 6.7, 26.46], [5.77, 11.37, 48.8], [3.42, 11.77, 49.46], [0.81, 9.14, 49.06], [2.89, 9.84, 48.49], [5.67, 15.38, 47.66], [3.63, 15.29, 48.41], [2.98, 13.27, 47.84], [0.75, 13.39, 47.71], [3.82, 8.33, 47.17], [0.06, 8.49, 47.07], [0.89, 16.94, 46.72], [3.18, 16.63, 46.65], [0.02, 12.2, 45.89], [3.74, 12.51, 45.85], [0.56, 10.01, 45.47], [3.1, 10.07, 45.43], [0.09, 15.98, 44.49], [3.54, 16.02, 44.47], [0.76, 13.57, 44.16], [3.01, 13.81, 44.11], [0.03, 9.23, 43.38], [3.77, 9.12, 43.15], [3.02, 17.51, 42.86], [0.8, 17.66, 42.76], [3.79, 12.75, 42.26], [0.02, 12.89, 42.16], [0.78, 10.8, 41.87], [3.02, 10.68, 41.64], [0.02, 16.59, 40.91], [3.75, 16.84, 40.86], [0.55, 14.37, 40.54], [3.07, 14.41, 40.49], [0.08, 9.91, 39.58], [3.53, 9.93, 39.53], [0.76, 17.96, 39.21], [3.01, 18.2, 39.16], [0.03, 13.63, 38.43], [3.77, 13.51, 38.2], [3.02, 11.42, 37.91], [0.8, 11.57, 37.81], [3.79, 17.14, 37.31], [0.02, 17.29, 37.21], [0.78, 15.19, 36.92], [3.02, 15.07, 36.69], [0.02, 10.49, 35.96], [3.75, 10.75, 35.91], [0.55, 8.28, 35.59], [3.07, 8.32, 35.53], [0.08, 14.3, 34.63], [3.53, 14.33, 34.58], [0.76, 11.87, 34.26], [3.01, 12.11, 34.21], [0.03, 18.02, 33.48], [3.77, 17.9, 33.24], [3.02, 15.81, 32.96], [0.8, 15.96, 32.85], [3.79, 11.05, 32.36], [0.02, 11.19, 32.26], [0.78, 9.1, 31.97], [3.02, 8.98, 31.74], [0.02, 14.89, 31.0], [3.75, 15.14, 30.96], [0.51, 12.66, 30.56], [3.04, 12.72, 30.62], [0.02, 8.28, 29.69], [3.46, 8.26, 29.63], [0.84, 16.12, 29.14], [3.09, 16.42, 29.16], [0.01, 12.13, 28.22], [3.72, 11.87, 28.34], [2.96, 9.78, 28.01], [0.74, 10.0, 27.91], [3.84, 15.35, 27.3], [0.08, 15.57, 27.11], [0.83, 13.52, 26.48], [3.09, 13.29, 26.57], [5.71, 8.51, 26.69], [3.59, 8.9, 26.07], [0.83, 17.25, 25.51], [3.39, 17.07, 25.42]], "largest_force_eV_per_A": 0.043}, "run_times": ["structure search with the learned potential PET-MAD and D3 (256 atoms): 1,043 s on 16 vCPUs (AMD EPYC).", "r²SCAN+rVV10 potentials and edges of a bulk crystal in our DFT code, 2 runs (8 to 16 atoms): 6 to 12 s each on 16 vCPUs (AMD EPYC).", "HSE06 band edges of a bulk crystal in our DFT code, 2 runs (8 to 16 atoms): 9 to 14 s each on 16 vCPUs (AMD EPYC).", "r²SCAN+rVV10 relaxation of a slab in our DFT code, 2 runs (256 atoms): 828 to 888 s each on 60 vCPUs (AMD EPYC).", "r²SCAN+rVV10 single point of a slab in our DFT code, 2 runs (256 atoms): 359 to 434 s each on 60 vCPUs (Intel Xeon).", "r²SCAN+rVV10 relaxation of a slab in our DFT code, 3 runs (96 to 160 atoms): 206 to 483 s each on 16 vCPUs (AMD EPYC, Intel Xeon).", "r²SCAN+rVV10 single point of a slab in our DFT code, 3 runs (96 to 160 atoms): 90 to 316 s each on 16 vCPUs (AMD EPYC, Intel Xeon)."]}